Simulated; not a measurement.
{"material": "P4/nmm BaHBr(001) on P-3m1 BaMg₂P₂(0001)", "family": "junctions of semiconductors and insulators", "design": {"substrate": "BaMg2P2", "film": "BaHBr", "fit": 1}, "method": "One abrupt interface between two stoichiometric slabs in vacuum, at 0 K, with the film strained to the substrate. Indices are on the axes of each space group's standard setting. Each crystal was relaxed beforehand in r²SCAN+rVV10 in VASP. The learned potential PET-MAD ranked its faces and endings, and with D3 chose the arrangement, and but for magnetic metals and some other magnets set the film's thinning and inner displacements and each slab's far face, which DFT holds as they are. r²SCAN+rVV10 in our DFT code (PAW, 480 eV, dipole correction) relaxed up to 6 Å on each side of the interface, and the same atoms of each slab alone, for up to three pairs of endings. The values are those of the pair with the highest work of separation less the cost of its two cuts, which is the potential's less what the bare slabs gain in DFT. Band edges are those of the unstrained bulk crystals in HSE06, plus any spin–orbit shift from r²SCAN in VASP, lined up by the atoms' potentials in each slab's middle, and followed to the interface along any field there.", "check_against_measurements": {"summary": "The valence offsets were compared with published measurements on 103 pairs, whatever face was measured, and the conduction offsets on 40, many of them derived from measured gaps. They were 0.91 and 0.93 eV off (root mean square). Half of the valence offsets were within 0.38 eV, but 19 missed by over 1 eV, and the worst by 3.9 eV. Sorted afterwards, those with a face that is said to be made neutral by a partly filled plane, or with a warning of a field, did no better than predicting no change, and those with a gap of over 6 eV were about 1.2 eV off. The work and the dipole are unchecked. About a fifth of the library was added after this comparison: most of its magnets, ordered alloys and semimetals, every crystal of over 24 atoms, and those with Pr, Nd or a noble gas.", "properties": {"valence offset": {"bar": "missed, with a mean error in a change of 0.92 eV, against a bar of 0.35 and 1.76 for predicting no change", "least_change_taken_as_resolved": "0.95 eV"}, "conduction offset": {"bar": "missed, with a mean error in a change of 0.70 eV, against a bar of 0.35 and 1.42 for predicting no change", "least_change_taken_as_resolved": "0.95 eV"}}}, "warnings": ["Nothing tests how far the two crystals would react in time, or whether this interface could be grown. Other faces, endings or oxygen contents can give very different values."], "substrate": {"formula": "BaMg2P2", "space_group": "P-3m1", "lattice_lengths_A": [4.35, 4.35, 7.578], "face": "(0001)", "cells_in_the_ending": 1, "outer_planes_before_relaxing": "Mg, P at 0.8 Å, Ba at 2.9 Å", "on_the_relaxed_bare_face": "each element's outermost atom lies at a depth of 0.0 Å for Mg, 0.6 Å for P and 2.7 Å for Ba", "hse06_gap_eV": 1.76, "r2scan_rvv10_gap_without_spin_orbit_coupling_eV": 1.44, "spin_orbit_coupling_included": true, "bare_ionisation_energy_eV": 4.39, "bare_electron_affinity_eV": 2.63}, "film": {"formula": "BaHBr", "space_group": "P4/nmm", "lattice_lengths_A": [4.518, 4.518, 7.338], "face": "(001)", "cells_in_the_ending": 1, "outer_planes_before_relaxing": "Br, Ba at 1.1 Å, H₂ at 2.5 Å", "on_the_relaxed_bare_face": "each element's outermost atom lies at a depth of 0.0 Å for Br, 1.2 Å for Ba and 2.6 Å for H", "note": "The lattice lengths are the unstrained crystal's, and the bare levels the strained film's.", "hse06_gap_eV": 4.08, "r2scan_rvv10_gap_without_spin_orbit_coupling_eV": 3.44, "spin_orbit_coupling_included": true, "bare_ionisation_energy_eV": 6.35, "bare_electron_affinity_eV": 2.27}, "fit": "5 cells of BaHBr(001) on 6 of BaMg₂P₂(0001), with [100] along [11-20], in 98.3 Å² and 180 atoms; the film is strained by +0.1% and −3.7% in the plane and +2.4% along its normal", "values": {"valence_offset_eV": -2.06, "conduction_offset_eV": 0.26, "work_of_separation_J_per_m2": 0.28, "shortest_distance_across_A": 2.85, "interface_dipole_eV": -0.1, "alignment": "straddling (type I), with the lower conduction edge in BaMg₂P₂ and the higher valence edge in BaMg₂P₂"}, "standard_errors": {}, "definitions": {"valence_offset_eV": "The film's valence edge less the substrate's.", "conduction_offset_eV": "The film's conduction edge less the substrate's.", "work_of_separation_J_per_m2": "The energy to part the interface into two relaxed slabs, with the film still strained.", "shortest_distance_across_A": "The shortest distance between an atom of the substrate and one of the film.", "interface_dipole_eV": "How far joining raises the film's levels against the substrate's, from where a common vacuum level puts them."}, "search": ["the learned potential PET-MAD, with D3's dispersion, relaxed 32 placings, and has a work of separation of 0.32 J/m² for this one", "BaMg₂P₂ ends, before relaxing and in one cell of its face, in Mg, P at 0.8 Å, Ba at 2.9 Å", "BaHBr ends, before relaxing and in one cell of its face, in Br, Ba at 1.1 Å, H₂ at 2.5 Å"], "other_endings": [], "bonding": "shortest distance across 2.85 Å (Br–Mg, the film's atom first); contacts within 1.17 times their covalent radii and 0.7 Å of both atoms' shortest: Br–Mg 4.1 per nm² at 2.85–3.02 Å, Ba–Mg 1.0 per nm² at 4.15 Å", "structure": {"cell_A": [[4.35, 0.0, 0.0], [0.0, 22.603, 0.0], [0.0, 0.0, 57.6]], "symbols": "Mg P Ba P Mg Mg P Ba P Mg Mg P Ba P Mg Mg P Ba P Mg Mg P Ba P Mg Mg P Ba P Mg Mg P Ba P Mg Mg P Ba P Mg Mg P Ba P Mg Mg P Ba P Mg Mg P Ba P Mg Mg P Ba P Mg Mg P Ba P Mg Mg P Ba P Mg Mg P Ba P Mg Mg P Ba P Mg Mg P Ba P Mg Mg P Ba P Mg Br Ba H H Ba Br Br Ba H H Ba Br Br Ba H H Ba Br Br Ba H H Ba Br Br Ba H H Ba Br Br Ba H H Ba Br Br Ba H H Ba Br Br Ba H H Ba Br Br Ba H H Ba Br Br Ba H H Ba Br Br Ba H H Ba Br Br Ba H H Ba Br Br Ba H H Ba Br Br Ba H H Ba Br Br Ba H H Ba Br", "substrate_atoms": 90, "positions_from_the_learned_potential_A": [[2.17, 1.26, 7.01], [4.35, 2.51, 7.56], [0.0, 0.0, 9.74], [2.17, 1.26, 11.83], [-0.0, 2.51, 12.59], [2.17, 1.26, 14.44], [-0.0, 2.51, 15.2], [0.0, 0.0, 17.3], [2.17, 1.26, 19.41], [-0.0, 2.51, 20.16], [2.17, 1.26, 22.02], [-0.0, 2.51, 22.78], [4.34, 22.6, 24.95], [2.08, 1.31, 27.13], [4.24, 2.63, 27.7], [4.34, 5.02, 7.01], [2.17, 6.28, 7.56], [2.18, 3.77, 9.74], [4.35, 5.02, 11.83], [2.17, 6.28, 12.59], [4.35, 5.02, 14.44], [2.17, 6.28, 15.2], [2.17, 3.77, 17.3], [4.35, 5.02, 19.41], [2.17, 6.28, 20.16], [4.35, 5.02, 22.02], [2.17, 6.28, 22.78], [2.16, 3.76, 24.89], [0.07, 5.12, 27.05], [2.25, 6.38, 27.51], [2.17, 8.79, 7.01], [4.35, 10.05, 7.56], [0.0, 7.54, 9.74], [2.17, 8.79, 11.83], [-0.0, 10.05, 12.59], [2.17, 8.79, 14.44], [-0.0, 10.05, 15.2], [-0.0, 7.53, 17.3], [2.17, 8.79, 19.41], [-0.0, 10.05, 20.16], [2.17, 8.79, 22.02], [-0.0, 10.05, 22.78], [4.35, 7.54, 24.79], [2.12, 8.83, 26.88], [4.29, 10.01, 27.43], [4.34, 12.56, 7.01], [2.17, 13.81, 7.56], [2.18, 11.3, 9.74], [-0.0, 12.56, 11.83], [2.17, 13.81, 12.59], [-0.0, 12.56, 14.44], [2.17, 13.81, 15.2], [2.17, 11.3, 17.3], [-0.0, 12.56, 19.41], [2.17, 13.81, 20.16], [-0.0, 12.56, 22.02], [2.17, 13.81, 22.78], [2.19, 11.33, 24.8], [0.08, 12.49, 26.94], [2.26, 13.68, 27.64], [2.17, 16.33, 7.01], [4.35, 17.58, 7.56], [0.0, 15.07, 9.74], [2.17, 16.32, 11.83], [-0.0, 17.58, 12.59], [2.17, 16.32, 14.44], [-0.0, 17.58, 15.2], [-0.0, 15.07, 17.3], [2.17, 16.32, 19.41], [-0.0, 17.58, 20.16], [2.17, 16.32, 22.02], [-0.0, 17.58, 22.78], [4.33, 15.05, 24.9], [2.1, 16.21, 27.08], [4.27, 17.49, 27.72], [4.34, 20.09, 7.01], [2.17, 21.35, 7.56], [2.18, 18.84, 9.74], [4.35, 20.09, 11.83], [2.17, 21.35, 12.59], [4.35, 20.09, 14.44], [2.17, 21.35, 15.2], [2.17, 18.84, 17.3], [4.35, 20.09, 19.41], [2.17, 21.35, 20.16], [4.35, 20.09, 22.02], [2.17, 21.35, 22.78], [2.19, 18.81, 24.95], [0.08, 20.05, 27.16], [2.27, 21.38, 27.75], [1.07, 1.49, 50.59], [3.25, 21.84, 49.37], [3.25, 1.49, 47.91], [1.07, 21.83, 47.9], [1.07, 1.49, 46.44], [3.25, 21.83, 45.31], [1.07, 1.49, 43.03], [3.25, 21.83, 41.89], [3.25, 1.49, 40.42], [1.07, 21.83, 40.41], [1.07, 1.49, 38.94], [3.25, 21.83, 37.8], [1.07, 1.49, 35.51], [3.24, 21.83, 34.42], [3.26, 1.47, 32.97], [1.06, 21.82, 32.94], [1.09, 1.46, 31.51], [3.19, 21.83, 30.38], [1.07, 19.58, 50.59], [3.25, 17.32, 49.37], [3.25, 19.57, 47.91], [1.07, 17.31, 47.9], [1.07, 19.58, 46.44], [3.25, 17.31, 45.31], [1.07, 19.57, 43.03], [3.25, 17.31, 41.89], [3.25, 19.57, 40.42], [1.07, 17.31, 40.41], [1.07, 19.57, 38.94], [3.25, 17.31, 37.8], [1.07, 19.57, 35.51], [3.25, 17.34, 34.41], [3.24, 19.59, 32.94], [1.1, 17.34, 32.93], [1.06, 19.61, 31.46], [3.34, 17.38, 30.4], [1.07, 15.06, 50.59], [3.25, 12.79, 49.37], [3.25, 15.05, 47.91], [1.07, 12.79, 47.9], [1.07, 15.06, 46.44], [3.25, 12.79, 45.31], [1.07, 15.05, 43.03], [3.25, 12.79, 41.89], [3.25, 15.05, 40.42], [1.07, 12.79, 40.41], [1.07, 15.05, 38.94], [3.25, 12.79, 37.8], [1.07, 15.05, 35.51], [3.23, 12.8, 34.39], [3.24, 15.08, 32.95], [1.04, 12.79, 32.89], [1.06, 15.12, 31.5], [3.1, 12.91, 30.33], [1.07, 10.53, 50.59], [3.25, 8.27, 49.37], [3.25, 10.53, 47.91], [1.07, 8.27, 47.9], [1.07, 10.54, 46.44], [3.25, 8.27, 45.31], [1.07, 10.53, 43.03], [3.25, 8.27, 41.89], [3.25, 10.53, 40.42], [1.07, 8.27, 40.41], [1.07, 10.53, 38.94], [3.25, 8.27, 37.8], [1.07, 10.53, 35.51], [3.25, 8.27, 34.36], [3.23, 10.55, 32.87], [1.08, 8.27, 32.89], [1.07, 10.55, 31.41], [3.3, 8.22, 30.37], [1.07, 6.01, 50.59], [3.25, 3.75, 49.37], [3.25, 6.01, 47.91], [1.07, 3.75, 47.9], [1.07, 6.01, 46.44], [3.25, 3.75, 45.31], [1.07, 6.01, 43.03], [3.25, 3.75, 41.89], [3.25, 6.01, 40.42], [1.07, 3.75, 40.41], [1.07, 6.01, 38.94], [3.25, 3.75, 37.8], [1.07, 6.01, 35.51], [3.25, 3.75, 34.41], [3.24, 5.97, 32.91], [1.08, 3.73, 32.93], [1.06, 5.95, 31.45], [3.28, 3.62, 30.35]], "relaxed_positions_A": [[2.17, 1.26, 7.01], [4.35, 2.51, 7.56], [0.0, 0.0, 9.74], [2.17, 1.26, 11.83], [0.0, 2.51, 12.59], [2.17, 1.26, 14.44], [0.0, 2.51, 15.2], [0.0, 0.0, 17.3], [2.17, 1.26, 19.41], [0.0, 2.51, 20.16], [2.17, 1.26, 22.02], [0.0, 2.51, 22.78], [4.34, 22.59, 24.94], [2.08, 1.31, 27.14], [4.24, 2.63, 27.69], [4.34, 5.02, 7.01], [2.17, 6.28, 7.56], [2.18, 3.77, 9.74], [4.35, 5.02, 11.83], [2.17, 6.28, 12.59], [4.35, 5.02, 14.44], [2.17, 6.28, 15.2], [2.17, 3.77, 17.3], [4.35, 5.02, 19.41], [2.17, 6.28, 20.16], [4.35, 5.02, 22.02], [2.17, 6.28, 22.78], [2.17, 3.76, 24.88], [0.07, 5.12, 27.04], [2.25, 6.38, 27.5], [2.17, 8.79, 7.01], [4.35, 10.05, 7.56], [0.0, 7.54, 9.74], [2.17, 8.79, 11.83], [0.0, 10.05, 12.59], [2.17, 8.79, 14.44], [0.0, 10.05, 15.2], [0.0, 7.53, 17.3], [2.17, 8.79, 19.41], [0.0, 10.05, 20.16], [2.17, 8.79, 22.02], [0.0, 10.05, 22.78], [4.35, 7.54, 24.79], [2.13, 8.83, 26.88], [4.3, 10.02, 27.43], [4.34, 12.56, 7.01], [2.17, 13.81, 7.56], [2.18, 11.3, 9.74], [0.0, 12.56, 11.83], [2.17, 13.81, 12.59], [0.0, 12.56, 14.44], [2.17, 13.81, 15.2], [2.17, 11.3, 17.3], [0.0, 12.56, 19.41], [2.17, 13.81, 20.16], [0.0, 12.56, 22.02], [2.17, 13.81, 22.78], [2.2, 11.33, 24.8], [0.08, 12.5, 26.93], [2.26, 13.69, 27.63], [2.17, 16.33, 7.01], [4.35, 17.58, 7.56], [0.0, 15.07, 9.74], [2.17, 16.32, 11.83], [0.0, 17.58, 12.59], [2.17, 16.32, 14.44], [0.0, 17.58, 15.2], [0.0, 15.07, 17.3], [2.17, 16.32, 19.41], [0.0, 17.58, 20.16], [2.17, 16.32, 22.02], [0.0, 17.58, 22.78], [4.33, 15.06, 24.9], [2.1, 16.23, 27.08], [4.27, 17.5, 27.72], [4.34, 20.09, 7.01], [2.17, 21.35, 7.56], [2.18, 18.84, 9.74], [4.35, 20.09, 11.83], [2.17, 21.35, 12.59], [4.35, 20.09, 14.44], [2.17, 21.35, 15.2], [2.17, 18.84, 17.3], [4.35, 20.09, 19.41], [2.17, 21.35, 20.16], [4.35, 20.09, 22.02], [2.17, 21.35, 22.78], [2.19, 18.81, 24.94], [0.08, 20.06, 27.15], [2.26, 21.38, 27.75], [1.07, 1.49, 50.62], [3.24, 21.84, 49.39], [3.24, 1.49, 47.94], [1.06, 21.83, 47.93], [1.07, 1.5, 46.47], [3.24, 21.84, 45.34], [1.07, 1.49, 43.05], [3.24, 21.84, 41.92], [3.24, 1.49, 40.45], [1.07, 21.84, 40.44], [1.07, 1.49, 38.97], [3.24, 21.84, 37.83], [1.07, 1.49, 35.54], [3.24, 21.83, 34.42], [3.25, 1.46, 32.98], [1.05, 21.83, 32.95], [1.09, 1.46, 31.5], [3.19, 21.82, 30.4], [1.07, 19.58, 50.62], [3.24, 17.32, 49.39], [3.24, 19.57, 47.94], [1.06, 17.31, 47.93], [1.07, 19.58, 46.47], [3.24, 17.32, 45.34], [1.07, 19.58, 43.05], [3.24, 17.32, 41.92], [3.24, 19.58, 40.45], [1.07, 17.32, 40.44], [1.07, 19.58, 38.97], [3.24, 17.32, 37.83], [1.07, 19.58, 35.54], [3.26, 17.33, 34.41], [3.24, 19.59, 32.97], [1.1, 17.34, 32.95], [1.06, 19.6, 31.48], [3.33, 17.38, 30.42], [1.07, 15.06, 50.62], [3.24, 12.8, 49.39], [3.24, 15.05, 47.94], [1.06, 12.79, 47.93], [1.07, 15.06, 46.47], [3.24, 12.8, 45.34], [1.07, 15.06, 43.05], [3.24, 12.8, 41.92], [3.24, 15.06, 40.45], [1.07, 12.8, 40.44], [1.07, 15.06, 38.97], [3.24, 12.8, 37.83], [1.07, 15.06, 35.54], [3.22, 12.8, 34.39], [3.23, 15.09, 32.96], [1.03, 12.8, 32.92], [1.05, 15.11, 31.49], [3.12, 12.9, 30.38], [1.07, 10.54, 50.62], [3.24, 8.28, 49.39], [3.24, 10.53, 47.94], [1.06, 8.27, 47.93], [1.07, 10.54, 46.47], [3.24, 8.27, 45.34], [1.07, 10.53, 43.05], [3.24, 8.27, 41.92], [3.24, 10.53, 40.45], [1.07, 8.27, 40.44], [1.07, 10.53, 38.97], [3.24, 8.27, 37.83], [1.07, 10.53, 35.54], [3.25, 8.27, 34.36], [3.24, 10.56, 32.91], [1.08, 8.27, 32.92], [1.07, 10.54, 31.45], [3.29, 8.24, 30.43], [1.07, 6.02, 50.62], [3.24, 3.75, 49.39], [3.24, 6.01, 47.94], [1.06, 3.75, 47.93], [1.07, 6.02, 46.47], [3.24, 3.75, 45.34], [1.07, 6.01, 43.05], [3.24, 3.75, 41.92], [3.24, 6.01, 40.45], [1.07, 3.75, 40.44], [1.07, 6.01, 38.97], [3.24, 3.75, 37.83], [1.07, 6.01, 35.54], [3.25, 3.74, 34.41], [3.25, 5.97, 32.93], [1.08, 3.74, 32.94], [1.06, 5.96, 31.46], [3.28, 3.64, 30.38]], "largest_force_eV_per_A": 0.055}, "run_times": ["structure search with the learned potential PET-MAD and D3 (180 atoms): 149 s on 16 vCPUs (AMD EPYC).", "r²SCAN+rVV10 potentials and edges of a bulk crystal in our DFT code, 2 runs (5 to 6 atoms): 4 s each on 16 vCPUs (AMD EPYC).", "HSE06 band edges of a bulk crystal in our DFT code, 2 runs (5 to 6 atoms): 5 to 8 s each on 16 vCPUs (AMD EPYC).", "r²SCAN+rVV10 relaxation of a slab in our DFT code, 3 runs (90 to 180 atoms): 83 to 335 s each on 16 vCPUs (AMD EPYC).", "r²SCAN+rVV10 single point of a slab in our DFT code, 3 runs (90 to 180 atoms): 94 to 256 s each on 16 vCPUs (AMD EPYC)."]}